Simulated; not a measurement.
{"formula": "ZrAtBr3", "space_group": "Cc", "property": "Bader charges", "method": {"name": "r²SCAN+rVV10, with Bader's analysis of the density", "program": "our DFT code", "known_error": "In our tests on over 100 crystals, our DFT code's and VASP's mean charges of an element differed by 0.01 e in the median, and by about 0.3 e at most, in perchlorates, where our DFT code's match a calculation with all the electrons."}, "notes": ["Sites are numbered by element in the order of the structure's list, and are given only where an element's atoms differ by 0.05 e or more.", "A Bader charge is not an oxidation state: in a salt it's usually smaller, and in an alloy it also counts how the atoms share the space.", "Our own script averages the atoms' charges, and gives any maximum of the density on a bond between two like atoms of a non-metal or metalloid to those atoms.", "The values leave out spin–orbit coupling.", "The remaining notes are on the crystal's structure and ground state.", "Nearly all the compounds of At from which the hull is built are copies of like elements' compounds, so a missing competing phase is likelier than usual.", "Spin–orbit coupling, left out unless a result names it, is strong in At. In our r²SCAN tests it raised four astatides' formation energies by 0.2 eV per At atom, lowered KAtF₄'s by as much, and narrowed the astatides' gaps by up to 0.9 eV.", "The gap of a halide in r²SCAN+rVV10 is typically 25 to 35% too narrow, by our tests.", "With spin–orbit coupling a gap in r²SCAN+rVV10 is usually too narrow, so it needn't be nearer the real one than the gap without."], "values": {"mean_charges_e": {"Zr": 2.13, "At": -0.36, "Br": -0.59}, "charges_of_unlike_sites_e": {"Br1": -0.62, "Br2": -0.54, "Br3": -0.62}, "mean_basin_volumes_Å3": {"Zr": 13.6, "At": 51.9, "Br": 37.7}}, "structure": {"cell": {"a": 7.9, "b": 16.814, "c": 6.569, "beta": 124.72}, "sites": [["Zr", "4a", 0, 0.0752, 0], ["At", "4a", 0.2254, 0.3173, 0.4871], ["Br", "4a", 0.2316, 0.0504, 0.4865], ["Br", "4a", 0.245, 0.1727, 0.0167], ["Br", "4a", 0.2705, 0.4488, 0.0146]], "relaxed_in": "r²SCAN+rVV10", "starting_structure": "a guess, made by putting other elements into another crystal's structure, with its cell estimated from like compounds, by learned potentials and a fit to DFT's volumes"}, "ground_state": {"method": "r²SCAN+rVV10", "program": "our DFT code", "energy_above_hull_meV_per_atom": 10, "magnetic_order": "none"}, "run_times": {"this_property": ["Our DFT code, r²SCAN+rVV10 single point with Bader charges (10 atoms, 120 k-points): 21 s on 16 vCPUs (Intel Xeon)."]}}